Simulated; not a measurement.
{"material": "amorphous Si₈₀Ta₂₀ oxynitride with 10% N", "family": "silicate, aluminate and oxynitride glasses", "design": {"Al": 0, "Mg": 0, "Sr": 0, "La": 0, "Y": 0, "Sc": 0, "Ta": 20, "Ti": 0, "nitrogen": 10}, "nominal_atomic_percent": {"Si": 26.67, "Ta": 6.67, "O": 60.0, "N": 6.67}, "method": "One small cell of this glass, which a learned potential quenched from the melt. r²SCAN in the DFT code relaxed the atoms without spin, in a cell whose volume the potential had set, and HSE06 was run on the result. A gap lies between a cell's highest filled and lowest empty levels at Γ, so tail and defect states count. The formation energy is from the elements' crystals and O₂ and N₂ molecules, with no correction. The quench is many orders of magnitude faster than any real melt's, and the glass has no hydrogen or pores, so a deposited film may be denser or lighter. This composition may crystallise, unmix or lose nitrogen when it is really melted.", "check_against_measurements": "None of these values has been checked against measurements.", "atoms_in_the_cell": {"N": 5, "O": 47, "Si": 21, "Ta": 5}, "shows_crystalline_order": false, "formation_energy_ev_per_atom": -2.725, "r2scan_gap_ev": 3.364, "hse06_gap_ev": 4.366, "relaxation": {"converged": true, "steps": 9, "energy_change_ev": -0.184, "largest_force_left_ev_per_angstrom": 0.02}, "structure_from_the_learned_potential": {"cubic_cell_side_angstrom": 10.56, "positions_angstrom": {"N": [[6.196, 2.673, 2.572], [2.126, 6.556, 3.654], [2.261, 1.852, 9.351], [5.665, 6.439, 9.932], [5.046, 8.788, 0.81]], "O": [[8.674, 4.216, 2.898], [8.455, 3.029, 6.285], [8.557, 9.167, 7.601], [10.276, 2.206, 10.081], [3.763, 6.363, 1.387], [1.579, 7.891, 7.727], [8.218, 1.862, 0.956], [3.202, 7.63, 9.781], [4.222, 1.319, 7.432], [3.934, 10.255, 9.411], [6.825, 4.681, 1.24], [6.492, 8.742, 3.171], [0.819, 6.465, 9.785], [2.736, 5.606, 8.169], [2.22, 4.02, 0.678], [2.461, 8.757, 5.326], [7.284, 5.413, 7.66], [6.708, 4.737, 4.348], [4.109, 1.904, 4.851], [3.965, 3.996, 2.992], [4.965, 0.216, 2.784], [8.873, 0.461, 5.727], [10.356, 5.844, 1.61], [1.324, 4.215, 3.493], [0.817, 3.863, 8.219], [10.073, 5.952, 4.301], [2.089, 10.398, 7.456], [7.101, 3.535, 9.529], [0.101, 9.188, 6.045], [2.936, 3.453, 6.638], [10.417, 1.61, 7.572], [8.264, 8.44, 5.095], [1.256, 9.103, 2.934], [5.568, 3.346, 6.504], [8.899, 10.402, 9.957], [3.859, 8.483, 3.202], [5.906, 0.791, 0.238], [8.766, 6.464, 10.177], [1.229, 5.28, 6.04], [10.428, 8.313, 0.784], [4.581, 3.014, 10.499], [7.805, 1.106, 7.992], [10.473, 0.328, 1.383], [9.123, 9.278, 2.84], [6.49, 9.556, 9.095], [3.093, 1.747, 1.589], [8.179, 6.835, 2.855]], "Si": [[0.674, 2.359, 8.807], [2.386, 8.233, 3.775], [3.008, 2.644, 0.2], [7.998, 8.327, 3.492], [8.931, 1.585, 6.904], [7.916, 10.178, 8.696], [10.509, 9.389, 2.001], [9.338, 5.69, 2.886], [9.459, 1.063, 0.338], [1.585, 9.073, 6.652], [2.091, 6.921, 8.889], [4.46, 7.257, 0.191], [9.084, 9.43, 6.084], [4.176, 2.491, 6.354], [5.096, 9.188, 2.478], [10.22, 6.798, 0.273], [1.938, 4.538, 7.269], [7.041, 4.142, 2.806], [5.333, 9.967, 10.169], [1.068, 5.5, 4.465], [3.116, 0.651, 8.426]], "Ta": [[6.455, 2.575, 0.499], [4.418, 2.009, 2.988], [7.09, 4.315, 6.189], [2.678, 5.064, 2.269], [7.162, 5.469, 9.77]]}}, "structure_relaxed_by_dft": {"cubic_cell_side_angstrom": 10.56, "positions_angstrom": {"N": [[6.195, 2.695, 2.523], [2.103, 6.547, 3.641], [2.265, 1.833, 9.314], [5.681, 6.456, 9.951], [5.021, 8.799, 0.832]], "O": [[8.68, 4.218, 2.873], [8.417, 3.009, 6.338], [8.556, 9.156, 7.632], [10.294, 2.191, 10.088], [3.743, 6.333, 1.365], [1.565, 7.873, 7.732], [8.201, 1.897, 0.871], [3.24, 7.638, 9.746], [4.228, 1.309, 7.394], [3.967, 10.276, 9.395], [6.848, 4.664, 1.187], [6.527, 8.759, 3.153], [0.843, 6.48, 9.832], [2.716, 5.587, 8.205], [2.211, 3.966, 0.655], [2.45, 8.717, 5.331], [7.282, 5.498, 7.56], [6.733, 4.733, 4.343], [4.113, 1.985, 4.831], [3.932, 3.986, 2.954], [4.942, 0.192, 2.845], [8.843, 0.438, 5.757], [10.351, 5.87, 1.621], [1.311, 4.216, 3.497], [0.782, 3.851, 8.221], [10.061, 5.931, 4.321], [2.11, 10.371, 7.435], [7.061, 3.613, 9.474], [0.083, 9.175, 6.06], [2.907, 3.448, 6.66], [10.406, 1.587, 7.575], [8.245, 8.428, 5.117], [1.297, 9.113, 2.924], [5.532, 3.394, 6.562], [8.923, 10.382, 9.981], [3.897, 8.446, 3.251], [5.911, 0.798, 0.265], [8.765, 6.517, 10.18], [1.225, 5.299, 6.055], [10.435, 8.345, 0.798], [4.585, 3.007, 10.45], [7.805, 1.085, 8.037], [10.47, 0.354, 1.418], [9.172, 9.272, 2.893], [6.495, 9.535, 9.142], [3.143, 1.725, 1.56], [8.188, 6.834, 2.872]], "Si": [[0.67, 2.341, 8.798], [2.397, 8.206, 3.774], [3.025, 2.62, 0.175], [8.021, 8.328, 3.506], [8.91, 1.552, 6.934], [7.92, 10.158, 8.735], [10.534, 9.405, 2.026], [9.346, 5.691, 2.898], [9.466, 1.06, 0.346], [1.577, 9.051, 6.643], [2.096, 6.916, 8.902], [4.441, 7.258, 0.222], [9.063, 9.407, 6.11], [4.158, 2.512, 6.349], [5.104, 9.178, 2.507], [10.214, 6.83, 0.294], [1.91, 4.542, 7.288], [7.053, 4.152, 2.764], [5.34, 9.989, 10.199], [1.066, 5.5, 4.468], [3.127, 0.638, 8.394]], "Ta": [[6.454, 2.627, 0.432], [4.45, 2.003, 2.961], [7.073, 4.296, 6.177], [2.63, 5.017, 2.244], [7.184, 5.536, 9.664]]}}, "run_times": ["a learned potential's quench at 7 K/ps in LAMMPS, 4 melts to a run, 4 runs (399 to 402 atoms): 3,984 to 4,121 s each on 4 vCPUs (AMD EPYC).", "a learned potential's quench of 6 small cells in LAMMPS (78 atoms): 296 s on 4 vCPUs (AMD EPYC).", "r²SCAN relaxation, 6 runs (78 to 81 atoms): 50 to 89 s each on 16 vCPUs (AMD EPYC).", "r²SCAN single point, 6 runs (78 to 81 atoms): 8 to 10 s each on 16 vCPUs (AMD EPYC, Intel Xeon).", "HSE06 single point, 6 runs (78 to 81 atoms): 13 to 26 s each on 16 vCPUs (AMD EPYC, Intel Xeon)."]}